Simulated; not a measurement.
{"series": "Single impacts of F at 5 eV on bare TiN(100), along the normal", "what_changes": "the aim", "about": "These values are gathered from the members' own records, and the series may have further members that aren't given here. A pair of members is compared in the methods that have both. The methods disagree on it if two put it in opposite orders, each by more than any stated margin, and it's otherwise too close to tell if one is within that margin. Signs are counted likewise. A percentage is null where the mean size is within the margin. Agreement between methods doesn't show that they're right.", "quantities": [{"quantity": "the share of its energy that the projectile takes away, in %", "methods_and_checks": ["Each value is from one trajectory of a neutral atom into a slab at rest, by Born–Oppenheimer dynamics in VASP in the functional that is named. It hasn't been checked against measurements. The periodic cells are small, which can change what leaves and the damage. Such cells were tested against much larger ones with Ar, on a learned potential. Where either cell lost an atom off its top, both lost as many in about 70%. The counts of broken bonds differed by 28% of their mean. Bonds are judged by distance."], "members": [{"member": "a point 0.1 Å from the highest Ti atom", "note": "In r²SCAN: The F is reflected, and keeps 0.68 eV (13.6% of its energy). Nothing else leaves within 150 fs. No bond is left broken or new. Its own record lists a doubt.", "r²SCAN": 13.6}, {"member": "point 1 of an evenly scattered sequence", "note": "In r²SCAN: The F stays, and once relaxed lies 2.0 Å above the host's top, bonded to 1 Ti (1.83 Å). Nothing leaves within 310 fs. Once relaxed, the slab's remaining atoms are within 0.4 Å of their places, and no bond between them is broken or new. Its own record lists a doubt.", "r²SCAN": 0.0}]}, {"quantity": "the projectile's greatest depth beneath the host's highest atom, in Å", "methods_and_checks": ["Each value is from one trajectory of a neutral atom into a slab at rest, by Born–Oppenheimer dynamics in VASP in the functional that is named. It hasn't been checked against measurements."], "members": [{"member": "a point 0.1 Å from the highest Ti atom", "note": "Its own record lists a doubt.", "r²SCAN": -1.17}, {"member": "point 1 of an evenly scattered sequence", "note": "Its own record lists a doubt.", "r²SCAN": -0.85}]}, {"quantity": "the greatest kinetic energy of any of the slab's atoms, in eV", "methods_and_checks": ["Each value is from one trajectory of a neutral atom into a slab at rest, by Born–Oppenheimer dynamics in VASP in the functional that is named. It hasn't been checked against measurements."], "members": [{"member": "a point 0.1 Å from the highest Ti atom", "note": "Its own record lists a doubt.", "r²SCAN": 4.68}, {"member": "point 1 of an evenly scattered sequence", "note": "Its own record lists a doubt.", "r²SCAN": 2.63}]}, {"quantity": "the potential energy at the step with the greatest force on the projectile, in eV", "methods_and_checks": ["Single points in VASP on structures from one r²SCAN trajectory for each member, counted from the slab at rest and the projectile far away. All the methods share those structures, and what an impact leaves is partly chance, so their agreement doesn't make a jump between members a trend. No such energy has been checked against a measurement."], "members": [{"member": "a point 0.1 Å from the highest Ti atom", "note": "Its own record lists a doubt.", "r²SCAN": 3.87, "r²SCAN+rVV10": 3.77, "PBEsol": 3.46, "RPBE": 4.6}, {"member": "point 1 of an evenly scattered sequence", "note": "Its own record lists a doubt.", "r²SCAN": 1.96, "r²SCAN+rVV10": 1.85, "PBEsol": 1.45, "RPBE": 2.71}], "agreement": {"margin": 0.2, "all methods": {"on_each_member's_sign": {"agree": 2, "disagree": 0}, "on_each_pair's_order": {"agree": 1, "disagree": 0}}, "r²SCAN+rVV10 against r²SCAN": {"on_each_member's_sign": {"agree": 2, "disagree": 0}, "on_each_pair's_order": {"agree": 1, "disagree": 0}, "mean_difference": -0.105, "mean_absolute_difference_as_percent_of_the_mean_size": 3.6, "mean_absolute_difference_in_changes_between_members_as_percent_of_their_mean_size": 0.5}, "PBEsol against r²SCAN": {"on_each_member's_sign": {"agree": 2, "disagree": 0}, "on_each_pair's_order": {"agree": 1, "disagree": 0}, "mean_difference": -0.46, "mean_absolute_difference_as_percent_of_the_mean_size": 15.8, "mean_absolute_difference_in_changes_between_members_as_percent_of_their_mean_size": 5.2}, "RPBE against r²SCAN": {"on_each_member's_sign": {"agree": 2, "disagree": 0}, "on_each_pair's_order": {"agree": 1, "disagree": 0}, "mean_difference": 0.74, "mean_absolute_difference_as_percent_of_the_mean_size": 25.4, "mean_absolute_difference_in_changes_between_members_as_percent_of_their_mean_size": 1.0}}}]}